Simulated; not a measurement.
{"reaction": "Ni(tmeda)Cl2 + SiH2Cl2 → Ni(SiHCl2)(tmeda)Cl + HCl", "what": "Silylation in the gas: the SiHCl2 of SiH2Cl2 takes the place of Cl on Ni, and that leaves with its H.", "abbreviations": {"tmeda": "tetramethylethylenediamine, C6H16N2"}, "about": "One reaction of two uncharged molecules in the gas. The first is a precursor for atomic layer or chemical vapour deposition, a fragment of one or the product of its earlier exchanges, and the other a co-reactant, etchant, by-product or radical that it may meet. Such reactions run where doses overlap, and are only analogues of those on a surface. The reaction was listed by rule, so the same pair may react faster in another way, and its molecules may never have been made. Each is taken as a monomer, though some, such as BH3 and many of Al's, dimerise. Formulas show which atoms are joined, and no multiple bonds.", "method": {"program": "PySCF 2.15.1, in Gaussian basis sets with density fitting. Elements beyond Kr have scalar-relativistic core potentials, and lighter ones no relativity.", "search": "The learned potential OrbMol-v2 searched each molecule's shapes, conformers and spins. It sought the path from random guesses with the bonds half made, and by drawing the free molecules together, and followed each saddle down on both sides. Isomers of one complex are taken to interconvert freely.", "structures": "The lowest few forms of each molecule and the lowest path's saddles were relaxed in ωB97X-D3(BJ), in def2-TZVP with def2-SVP on C and H. So were that path's intermediates, and the reactants' complex and the deepest one where the potential binds them by over 34 kJ/mol, in one whole spin. That functional also gave the harmonic vibrations (by finite differences), the dipoles, the Mayer bond orders and the Hirshfeld charges, whose free atoms are spherical, spin-restricted Hartree–Fock ones. A structure that is marked as repeated is ωB97X-V's instead, as are its vibrations.", "energies": "Single points on those structures in def2-TZVPD, with no counterpoise correction. ωB97M-V is the main method, and each molecule has the spin that is lowest in it. Open shells are unrestricted, and so is a singlet saddle, pair's complex or molecule with a partly filled d shell, where ωB97X-D3(BJ) finds that lower. Those states were tested for stability only in that functional, from which the others start. The d⁰ molecules of Cr, Ru and Os were tested too, unless a doubt says otherwise, but are taken as open shells only where all four functionals prefer that by 8 kJ/mol or more, since exact exchange favours it. Other singlet molecules are restricted and untested. r²SCAN has no exact exchange, and usually puts barriers too low. Spin–orbit coupling is left out, but for the levels of free O, OH and halogen atoms, which are from separate first-order PBE0 runs in our DFT code.", "thermal_terms": "Ideal gases at 1 bar, of rigid rotors with unscaled harmonic vibrations, each in one conformer. The entropy of modes under about 100 cm⁻¹ is damped by Grimme's formula. All the methods share these terms.", "rates": "Transition-state theory from the free reactants over each saddle, with Eckart's tunnelling. That is in series with their meeting, as hard spheres 5 Å across, and with the products' parting, by detailed balance with such a meeting (or for a single product, with its falling apart at kT/h). They're forward rates, in the limit of high pressure, with any complex in a steady state. An error of 10 kJ/mol changes one eightfold at 300 °C. The shared entropies' error can be tenfold too, and isn't in the spread."}, "known_errors": ["Against measurements on small molecules, ωB97M-V missed three of our five marks. Its reaction enthalpies are off by 7 kJ/mol on average (8%) in 27 cases with no transition metal, which passed, and by 20 (24%) in 14 with one, which missed. Its 16 rates of abstraction are off threefold on average, which passed. Its 12 other rates are off twentyfold, and their changes between like cases by 106%, which missed. The worst are its only two of transition metals: Ti(NMe2)4 with NH3 is ten million times too slow, for no known reason, and Fe(CO)4 with H2, which changes spin, 20,000 times too fast. Its 20 activation energies are off by 7 kJ/mol (42%), which missed. In that order CCSD(T), which lacks that Ti case, is off by 6%, 16%, elevenfold, eightfold and 21%. Four more cases have no calculated rate. Nearly all the rates are of silanes and germanes, and none is of Mo, W, Ru, Rh or Ir, nor of an exchange between centres, a silylation, an addition to an oxo or a transfer of O.", "In 47 random cases with a rate, most of them small, a separate search from other random starts gave one over ten times higher in 1 (2%), by 300,000 times, and over ten times lower in 2.", "DFT refines only the potential's lowest saddle for a stage, unless that fails. "], "molecules": {"Ni(tmeda)Cl2": {"spin": "triplet", "reacting_bonds": ["Ni–Cl 2.21 Å, order 0.83"], "charges_e": ["Ni +0.28"], "dipole_D": 8.09, "symmetry_number": 2}, "SiH2Cl2": {"spin": "singlet", "reacting_bonds": ["H–Si 1.47 Å, order 0.94"], "dipole_D": 1.23, "symmetry_number": 2}, "Ni(SiHCl2)(tmeda)Cl": {"spin": "singlet", "other_spins_over_it_kJ_mol": {"triplet": {"ωB97M-V": 8.9, "PW6B95-D3(BJ)": 13.6, "PBE0-D3(BJ)": 5.2, "r²SCAN-D4": 26.5}}, "reacting_bonds": ["Ni–Si 2.20 Å, order 0.94"], "charges_e": ["Ni -0.03"], "dipole_D": 10.34, "symmetry_number": 1}, "HCl": {"spin": "singlet", "reacting_bonds": ["H–Cl 1.28 Å, order 0.99"], "dipole_D": 1.26, "symmetry_number": 1}}, "reaction_enthalpy_at_298_K_kJ_mol": {"ωB97M-V": 100.1, "PW6B95-D3(BJ)": 91.7, "PBE0-D3(BJ)": 94.3, "r²SCAN-D4": 72.6, "range": "27.5 kJ/mol, 31% of their mean size", "signs": "agree"}, "of_which_zero_point_kJ_mol": -1.7, "reaction_entropy_at_298_K_J_mol_K": -49.4, "ωB97M-V_reaction_free_energy_at_1_bar_kJ_mol": {"100 °C": 118.9, "200 °C": 124.2, "300 °C": 129.4, "400 °C": 134.6}, "paths": [{"whole_spin": "singlet", "tries": 200, "path": "The lowest found. A lower one may exist.", "stages": [{"saddle_between": "the reactants' complex and the products' complex, by descents on the potential, whose saddle is like this one", "imaginary_mode_cm-1": "797i", "enthalpy_over_the_free_reactants_at_298_K_kJ_mol": {"ωB97M-V": 137.3, "PW6B95-D3(BJ)": 117.7, "PBE0-D3(BJ)": 114.3, "r²SCAN-D4": 80.8, "range": "56.5 kJ/mol, 50% of their mean size", "signs": "agree"}, "of_which_zero_point_kJ_mol": -1.3, "entropy_at_298_K_J_mol_K": -198.7, "parting": ["Ni–Cl 2.58 Å, order 0.39", "H–Si 1.83 Å, order 0.29"], "forming": ["Ni–Si 2.31 Å, order 0.66", "H–Cl 1.75 Å, order 0.32"], "other_bonds_between_the_two": ["Ni–H 1.57 Å, order 0.33", "Cl–Si 2.58 Å, order 0.32"], "charge_on_the_first_reactants_atoms_e": 0.09, "spin_on_them": -0.06, "structure_Å": "Ni 0.00 0.00 0.00; C 1.02 -2.29 1.29; H 1.77 -2.27 0.49; H 0.95 -3.30 1.72; H 1.34 -1.57 2.06; N -0.28 -1.88 0.73; C -0.71 -2.86 -0.29; H 0.08 -2.98 -1.04; H -1.62 -2.50 -0.79; H -0.92 -3.84 0.19; C -1.31 -1.79 1.79; H -1.16 -2.57 2.55; H -2.29 -1.96 1.34; C -1.25 -0.41 2.42; H -0.29 -0.27 2.93; H -2.06 -0.29 3.16; N -1.34 0.63 1.38; C -1.10 1.94 2.04; H -1.87 2.10 2.81; H -0.10 1.94 2.48; H -1.16 2.74 1.29; C -2.67 0.66 0.74; H -2.72 1.51 0.06; H -3.47 0.76 1.51; H -2.85 -0.25 0.15; Cl 1.08 -0.68 -1.79; Cl 1.99 1.08 1.23; Cl -1.65 0.94 -2.69; Si -0.03 1.64 -1.62; H 0.79 1.36 -0.01; H 1.09 2.02 -2.50; Cl -0.75 3.53 -1.04"}]}, {"whole_spin": "triplet", "tries": 208, "path": "The lowest found. A lower one may exist.", "stages": [{"repeated": "So it was repeated in ωB97X-V, which gave any structure and vibrations here. ", "imaginary_mode_cm-1": "170i", "enthalpy_over_the_free_reactants_at_298_K_kJ_mol": {"ωB97M-V": 129.9, "PW6B95-D3(BJ)": 118.0, "PBE0-D3(BJ)": 106.7, "r²SCAN-D4": 101.7, "range": "28.2 kJ/mol, 25% of their mean size", "signs": "agree"}, "of_which_zero_point_kJ_mol": -7.6, "entropy_at_298_K_J_mol_K": -177.9, "parting": ["Ni–Cl 2.73 Å, order 0.32", "H–Si 2.09 Å, order 0.17"], "forming": ["Ni–Si 2.45 Å, order 0.73", "H–Cl 1.41 Å, order 0.64"], "other_bonds_between_the_two": ["Ni–H 1.93 Å, order 0.14"], "charge_on_the_first_reactants_atoms_e": 0.19, "spin_on_them": 1.87, "structure_Å": "Ni 0.00 0.00 0.00; C 2.42 -1.10 -1.24; H 2.59 -1.56 -0.27; H 2.95 -1.65 -2.03; H 2.81 -0.07 -1.19; N 0.97 -1.06 -1.54; C 0.77 -0.47 -2.88; H -0.31 -0.39 -3.10; H 1.26 -1.09 -3.66; H 1.20 0.54 -2.90; C 0.41 -2.43 -1.50; H 1.14 -3.16 -1.90; H -0.46 -2.47 -2.18; C -0.01 -2.82 -0.09; H 0.86 -2.78 0.58; H -0.40 -3.86 -0.08; N -1.02 -1.87 0.43; C -1.21 -2.10 1.88; H -1.93 -1.36 2.27; H -0.26 -1.97 2.40; H -1.61 -3.12 2.06; C -2.32 -2.07 -0.23; H -3.05 -1.37 0.19; H -2.25 -1.87 -1.31; H -2.68 -3.11 -0.08; Cl -2.14 1.02 -1.36; Cl 1.37 -0.08 1.78; Cl 0.84 3.29 -2.09; Si 0.96 2.24 -0.27; H 2.42 2.12 -0.09; H -0.87 1.45 -0.93; Cl 0.28 3.55 1.18"}], "lowest_complexes_found": [{"what": "the reactants' complex", "enthalpy_over_the_free_reactants_at_298_K_kJ_mol": {"ωB97M-V": -25.6, "PW6B95-D3(BJ)": -28.3, "PBE0-D3(BJ)": -23.3, "r²SCAN-D4": -19.8, "range": "8.5 kJ/mol, 35% of their mean size", "signs": "agree"}, "entropy_at_298_K_J_mol_K": -167.9, "parting": ["Ni–Cl 2.26 Å, order 0.71", "H–Si 1.47 Å, order 0.94"], "forming": ["Ni–Si 3.98 Å, order 0.00", "H–Cl 2.96 Å, order 0.00"], "other_bonds_between_the_two": ["Ni–Cl 2.94 Å, order 0.13", "Cl–Si 3.08 Å, order 0.13"], "charge_on_the_first_reactants_atoms_e": 0.03, "spin_on_them": 1.98}]}], "rates": {"whole_spin": "triplet", "°C": [100, 200, 300, 400], "log10_rate_constant_cm3_per_molecule_and_s": {"ωB97M-V": [-34.0, -30.1, -27.5, -25.7], "PW6B95-D3(BJ)": [-32.3, -28.8, -26.4, -24.8], "PBE0-D3(BJ)": [-30.8, -27.5, -25.4, -23.9], "r²SCAN-D4": [-30.1, -27.0, -24.9, -23.5], "range": [3.9, 3.1, 2.6, 2.2]}, "ωB97M-V_log10_chance_per_collision": [-24.4, -20.6, -18.0, -16.2], "ωB97M-V_limited_at_300_°C_by": "a saddle", "ωB97M-V_tunnelling_factor_at_the_highest_saddle": [1.0, 1.0, 1.0, 1.0]}, "doubts": ["Some of these results are doubtful; see the notes after them."], "notes_on_the_results": {"doubts": ["The singlet saddle mixes spins (⟨S²⟩ is 0.25 in ωB97M-V, for 0), so one determinant describes it poorly, and nothing was projected out.", "The rate is the triplet path's, which the products in their lowest spins can reach only by a change of spin. That crossing wasn't calculated, and can make it far slower, unless they can first form in that spin at little cost."]}, "run_times": ["search over shapes, conformers and spins, with the learned potential OrbMol-v2, 2 runs (27 to 30 atoms): 142 to 150 s each on 16 vCPUs (AMD EPYC, Intel Xeon).", "ωB97X-D3(BJ) relaxations and vibrations, and single points in four functionals, in PySCF, 2 runs (27 to 30 atoms): 5,583 to 11,080 s each on 16 vCPUs (AMD EPYC, Intel Xeon).", "search over shapes, conformers and spins, with the learned potential OrbMol-v2, 2 runs (2 to 5 atoms): 10 to 13 s each on 4 vCPUs (AMD EPYC, Intel Xeon).", "ωB97X-D3(BJ) relaxations and vibrations, and single points in four functionals, in PySCF, 2 runs (2 to 5 atoms): 8 to 66 s each on 4 vCPUs (AMD EPYC).", "search for a reaction's path, with the learned potential OrbMol-v2, 4 runs (32 atoms): 1,996 to 3,020 s each on 16 vCPUs (AMD EPYC).", "ωB97X-D3(BJ) saddle search and vibrations, and single points in four functionals, in PySCF, 2 runs (32 atoms): 11,336 to 56,869 s each on 32 vCPUs (AMD EPYC).", "ωB97X-V saddle search and vibrations, and single points in four functionals, in PySCF (32 atoms): 11,777 s on 32 vCPUs (AMD EPYC).", "ωB97X-D3(BJ) relaxation of a complex, its vibrations, and single points in four functionals, in PySCF (32 atoms): 10,329 s on 32 vCPUs (AMD EPYC)."]}